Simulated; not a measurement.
{"series": "The (10-10) films of MoP (WC type) whose faces are the two unlike sides of one cut, with the upper ending in P, with N on the upper face", "what_changes": "the thickness", "about": "These values are gathered from the members' own records, and the series may have further members that aren't given here. A pair of members is compared in the methods that have both. The methods disagree on it if two put it in opposite orders, each by more than any stated margin, and it's otherwise too close to tell if one is within that margin. Signs are counted likewise. A percentage is null where the mean size is within the margin. Agreement between methods doesn't show that they're right.", "quantities": [{"quantity": "the ballistic conductance per area along [0001], in 1/(fΩ m²)", "methods_and_checks": ["Plane-wave DFT in VASP, for perfect, free-standing cuts through the crystal, relaxed in r²SCAN, and scaled to each other method's lattice. The cover has one atom in each repeat of the bare film, or 9.7 per nm². It's perfectly ordered, so it changes the bands but scatters nothing. Its atoms lie 3.2 Å apart, in rows that are 3.2 Å apart and run at 0° to [0001] and 90° to [1-210]. PBEsol+SOC has spin–orbit coupling. Sizes are nominal. The ballistic conductance counts the open channels at 300 K, and isn't a resistivity. It hasn't been checked against measurements."], "members": [{"member": "0.84 nm, of Mo3NP3", "note": "In r²SCAN the cover is unstable to its molecules at this coverage.", "r²SCAN": 0.587, "PBEsol": 0.63, "RPBE": 0.598, "PBEsol+SOC": 0.624}, {"member": "1.12 nm, of Mo4NP4", "note": "In r²SCAN the cover is unstable to its molecules at this coverage.", "r²SCAN": 0.592, "PBEsol": 0.607, "RPBE": 0.603, "PBEsol+SOC": 0.61}], "agreement": {"margin": 0.02, "all methods": {"on_each_member's_sign": {"agree": 2, "disagree": 0}, "on_each_pair's_order": {"agree": 0, "disagree": 0, "too_close_to_tell": 1}}, "PBEsol against r²SCAN": {"on_each_member's_sign": {"agree": 2, "disagree": 0}, "on_each_pair's_order": {"agree": 0, "disagree": 0, "too_close_to_tell": 1}, "mean_difference": 0.029, "mean_absolute_difference_as_percent_of_the_mean_size": 4.9, "mean_absolute_difference_in_changes_between_members_as_percent_of_their_mean_size": null}, "RPBE against r²SCAN": {"on_each_member's_sign": {"agree": 2, "disagree": 0}, "on_each_pair's_order": {"agree": 0, "disagree": 0, "too_close_to_tell": 1}, "mean_difference": 0.011, "mean_absolute_difference_as_percent_of_the_mean_size": 1.9, "mean_absolute_difference_in_changes_between_members_as_percent_of_their_mean_size": null}, "PBEsol+SOC against r²SCAN": {"on_each_member's_sign": {"agree": 2, "disagree": 0}, "on_each_pair's_order": {"agree": 0, "disagree": 0, "too_close_to_tell": 1}, "mean_difference": 0.0275, "mean_absolute_difference_as_percent_of_the_mean_size": 4.7, "mean_absolute_difference_in_changes_between_members_as_percent_of_their_mean_size": null}}}, {"quantity": "the ballistic conductance per area along [1-210], in 1/(fΩ m²)", "methods_and_checks": ["Plane-wave DFT in VASP, for perfect, free-standing cuts through the crystal, relaxed in r²SCAN, and scaled to each other method's lattice. The cover has one atom in each repeat of the bare film, or 9.7 per nm². It's perfectly ordered, so it changes the bands but scatters nothing. Its atoms lie 3.2 Å apart, in rows that are 3.2 Å apart and run at 0° to [0001] and 90° to [1-210]. PBEsol+SOC has spin–orbit coupling. Sizes are nominal. The ballistic conductance counts the open channels at 300 K, and isn't a resistivity. It hasn't been checked against measurements."], "members": [{"member": "0.84 nm, of Mo3NP3", "note": "In r²SCAN the cover is unstable to its molecules at this coverage.", "r²SCAN": 0.482, "PBEsol": 0.515, "RPBE": 0.484, "PBEsol+SOC": 0.512}, {"member": "1.12 nm, of Mo4NP4", "note": "In r²SCAN the cover is unstable to its molecules at this coverage.", "r²SCAN": 0.56, "PBEsol": 0.58, "RPBE": 0.561, "PBEsol+SOC": 0.577}], "agreement": {"margin": 0.02, "all methods": {"on_each_member's_sign": {"agree": 2, "disagree": 0}, "on_each_pair's_order": {"agree": 1, "disagree": 0}}, "PBEsol against r²SCAN": {"on_each_member's_sign": {"agree": 2, "disagree": 0}, "on_each_pair's_order": {"agree": 1, "disagree": 0}, "mean_difference": 0.0265, "mean_absolute_difference_as_percent_of_the_mean_size": 5.1, "mean_absolute_difference_in_changes_between_members_as_percent_of_their_mean_size": 16.7}, "RPBE against r²SCAN": {"on_each_member's_sign": {"agree": 2, "disagree": 0}, "on_each_pair's_order": {"agree": 1, "disagree": 0}, "mean_difference": 0.0015, "mean_absolute_difference_as_percent_of_the_mean_size": 0.3, "mean_absolute_difference_in_changes_between_members_as_percent_of_their_mean_size": 1.3}, "PBEsol+SOC against r²SCAN": {"on_each_member's_sign": {"agree": 2, "disagree": 0}, "on_each_pair's_order": {"agree": 1, "disagree": 0}, "mean_difference": 0.0235, "mean_absolute_difference_as_percent_of_the_mean_size": 4.5, "mean_absolute_difference_in_changes_between_members_as_percent_of_their_mean_size": 16.7}}}, {"quantity": "the adsorption energy over half a molecule, in eV", "methods_and_checks": ["Plane-wave DFT in VASP, for perfect, free-standing cuts through the crystal, relaxed in r²SCAN, and scaled to each other method's lattice. The cover has one atom in each repeat of the bare film, or 9.7 per nm². It's perfectly ordered, so it changes the bands but scatters nothing. Its atoms lie 3.2 Å apart, in rows that are 3.2 Å apart and run at 0° to [0001] and 90° to [1-210]. PBEsol+SOC has spin–orbit coupling. Sizes are nominal. The ballistic conductance counts the open channels at 300 K, and isn't a resistivity. It hasn't been checked against measurements."], "members": [{"member": "0.84 nm, of Mo3NP3", "note": "In r²SCAN the cover is unstable to its molecules at this coverage.", "r²SCAN": 0.99, "PBEsol": 0.73, "RPBE": 1.27}, {"member": "1.12 nm, of Mo4NP4", "note": "In r²SCAN the cover is unstable to its molecules at this coverage.", "r²SCAN": 1.06, "PBEsol": 0.78, "RPBE": 1.33}], "agreement": {"margin": 0.03, "all methods": {"on_each_member's_sign": {"agree": 2, "disagree": 0}, "on_each_pair's_order": {"agree": 1, "disagree": 0}}, "PBEsol against r²SCAN": {"on_each_member's_sign": {"agree": 2, "disagree": 0}, "on_each_pair's_order": {"agree": 1, "disagree": 0}, "mean_difference": -0.27, "mean_absolute_difference_as_percent_of_the_mean_size": 26.3, "mean_absolute_difference_in_changes_between_members_as_percent_of_their_mean_size": 28.6}, "RPBE against r²SCAN": {"on_each_member's_sign": {"agree": 2, "disagree": 0}, "on_each_pair's_order": {"agree": 1, "disagree": 0}, "mean_difference": 0.275, "mean_absolute_difference_as_percent_of_the_mean_size": 26.8, "mean_absolute_difference_in_changes_between_members_as_percent_of_their_mean_size": 14.3}}}]}